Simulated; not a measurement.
{"material": "Fm-3m Tl₂PtCl₆(100) on Pbca HfO₂(001)", "family": "junctions of semiconductors and insulators", "design": {"substrate": "HfO2 Pbca", "film": "Tl2PtCl6", "fit": 1}, "method": "One abrupt interface between two stoichiometric slabs in vacuum, at 0 K, with the film strained to the substrate. Indices are on the axes of each space group's standard setting. Each crystal was relaxed beforehand in r²SCAN+rVV10 in VASP. The learned potential PET-MAD ranked its faces and endings, and with D3 chose the arrangement, and but for magnetic metals and some other magnets set the film's thinning and inner displacements and each slab's far face, which DFT holds as they are. r²SCAN+rVV10 in our DFT code (PAW, 480 eV, dipole correction) relaxed up to 6 Å on each side of the interface, and the same atoms of each slab alone, for up to three pairs of endings. The values are those of the pair with the highest work of separation less the cost of its two cuts, which is the potential's less what the bare slabs gain in DFT. Band edges are those of the unstrained bulk crystals in HSE06, plus any spin–orbit shift from r²SCAN in VASP, lined up by the atoms' potentials in each slab's middle, and followed to the interface along any field there.", "check_against_measurements": {"summary": "The valence offsets were compared with published measurements on 103 pairs, whatever face was measured, and the conduction offsets on 40, many of them derived from measured gaps. They were 0.91 and 0.93 eV off (root mean square). Half of the valence offsets were within 0.38 eV, but 19 missed by over 1 eV, and the worst by 3.9 eV. Sorted afterwards, those with a face that is said to be made neutral by a partly filled plane, or with a warning of a field, did no better than predicting no change, and those with a gap of over 6 eV were about 1.2 eV off. The work and the dipole are unchecked. About a fifth of the library was added after this comparison: most of its magnets, ordered alloys and semimetals, every crystal of over 24 atoms, and those with Pr, Nd or a noble gas.", "properties": {"valence offset": {"bar": "missed, with a mean error in a change of 0.92 eV, against a bar of 0.35 and 1.76 for predicting no change", "least_change_taken_as_resolved": "0.95 eV"}, "conduction offset": {"bar": "missed, with a mean error in a change of 0.70 eV, against a bar of 0.35 and 1.42 for predicting no change", "least_change_taken_as_resolved": "0.95 eV"}}}, "known_limit": "Our DFT code often warns that a k-mesh, which is shifted off Γ, lacks the crystal's symmetry. For 107 bulk crystals with that warning, the HSE06 gaps were within 0.1 eV of VASP's. Its effect on the slabs is untested.", "warnings": ["Nothing tests how far the two crystals would react in time, or whether this interface could be grown. Other faces, endings or oxygen contents can give very different values."], "caution": "Some of these results are doubtful; see the notes after them.", "substrate": {"formula": "HfO2", "space_group": "Pbca", "lattice_lengths_A": [5.037, 9.968, 5.214], "face": "(001)", "cells_in_the_ending": 1, "outer_planes_before_relaxing": "O₂, O₂ at 0.6 Å, Hf₂ at 1.1 Å, Hf₂ at 1.4 Å (the cut goes through a plane of O₄, and leaves it partly filled, with O₂)", "on_the_relaxed_bare_face": "each element's outermost atom lies at a depth of 0.0 Å for O and 1.0 Å for Hf", "hse06_gap_eV": 6.01, "r2scan_rvv10_gap_without_spin_orbit_coupling_eV": 4.88, "spin_orbit_coupling_included": true, "bare_ionisation_energy_eV": 9.21, "bare_electron_affinity_eV": 3.2}, "film": {"formula": "Tl2PtCl6", "space_group": "Fm-3m", "lattice_lengths_A": [9.698, 9.698, 9.698], "face": "(100)", "cells_in_the_ending": 1, "outer_planes_before_relaxing": "TlCl, PtCl₄ at 2.4 Å (the cut goes through a plane of Tl₂Cl₂, and leaves it partly filled, with TlCl)", "on_the_relaxed_bare_face": "each element's outermost atom lies at a depth of 0.0 Å for Cl, 0.5 Å for Tl and 2.3 Å for Pt", "note": "The lattice lengths are the unstrained crystal's, and the bare levels the strained film's.", "hse06_gap_eV": 2.56, "r2scan_rvv10_gap_without_spin_orbit_coupling_eV": 1.67, "spin_orbit_coupling_included": true, "bare_ionisation_energy_eV": 7.03, "bare_electron_affinity_eV": 4.47}, "fit": "2 cells of Tl₂PtCl₆(100) on 2 of HfO₂(001), with [010] along [010], in 100.4 Å² and 240 atoms; the film is strained by +3.9% and +2.8% in the plane and −3.3% along its normal", "values": {"valence_offset_eV": 1.3, "conduction_offset_eV": -2.15, "work_of_separation_J_per_m2": 0.28, "shortest_distance_across_A": 2.67, "interface_dipole_eV": -0.88, "alignment": "straddling (type I), with the lower conduction edge in Tl₂PtCl₆ and the higher valence edge in Tl₂PtCl₆"}, "standard_errors": {}, "definitions": {"valence_offset_eV": "The film's valence edge less the substrate's.", "conduction_offset_eV": "The film's conduction edge less the substrate's.", "work_of_separation_J_per_m2": "The energy to part the interface into two relaxed slabs, with the film still strained.", "shortest_distance_across_A": "The shortest distance between an atom of the substrate and one of the film.", "interface_dipole_eV": "How far joining raises the film's levels against the substrate's, from where a common vacuum level puts them."}, "search": ["the learned potential PET-MAD, with D3's dispersion, relaxed 32 placings, and has a work of separation of 0.24 J/m² for this one", "HfO₂ ends, before relaxing and in one cell of its face, in O₂, O₂ at 0.6 Å, Hf₂ at 1.1 Å, Hf₂ at 1.4 Å (the cut goes through a plane of O₄, and leaves it partly filled, with O₂)", "Tl₂PtCl₆ ends, before relaxing and in one cell of its face, in TlCl, PtCl₄ at 2.4 Å (the cut goes through a plane of Tl₂Cl₂, and leaves it partly filled, with TlCl)"], "other_endings": [], "bonding": "shortest distance across 2.67 Å (Tl–O, the film's atom first); contacts within 1.17 times their covalent radii and 0.7 Å of both atoms' shortest: Cl–Hf 2.0 per nm² at 2.95–3.06 Å, Tl–Hf 2.0 per nm² at 3.34–3.38 Å", "structure": {"cell_A": [[0.0, 9.968, 0.0], [-10.074, 0.0, 0.0], [0.0, 0.0, 51.84]], "symbols": "O O O O Hf Hf Hf Hf O O O O O O O O Hf Hf Hf Hf O O O O O O O O Hf Hf Hf Hf O O O O O O O O Hf Hf Hf Hf O O O O O O O O Hf Hf Hf Hf O O O O O O O O Hf Hf Hf Hf O O O O O O O O Hf Hf Hf Hf O O O O O O O O Hf Hf Hf Hf O O O O O O O O Hf Hf Hf Hf O O O O O O O O Hf Hf Hf Hf O O O O O O O O Hf Hf Hf Hf O O O O O O O O Hf Hf Hf Hf O O O O O O O O Hf Hf Hf Hf O O O O O O O O Hf Hf Hf Hf O O O O Tl Cl Pt Cl Cl Cl Cl Cl Tl Tl Cl Pt Cl Cl Cl Cl Cl Tl Tl Cl Pt Cl Cl Cl Cl Cl Tl Tl Cl Pt Cl Cl Cl Cl Cl Tl Tl Cl Pt Cl Cl Cl Cl Cl Tl Tl Cl Pt Cl Cl Cl Cl Cl Tl Tl Cl Pt Cl Cl Cl Cl Cl Tl Tl Cl Pt Cl Cl Cl Cl Cl Tl", "substrate_atoms": 168, "positions_from_the_learned_potential_A": [[-2.42, 4.96, 6.78], [-0.1, 9.94, 6.78], [-2.82, 7.79, 7.04], [-4.73, 2.81, 7.05], [-1.25, 3.78, 7.81], [-1.27, 8.76, 7.81], [-3.48, 6.2, 7.98], [-4.07, 1.21, 7.98], [-2.14, 2.09, 8.39], [-0.37, 7.07, 8.39], [-2.44, 4.78, 9.29], [-5.11, 9.77, 9.29], [-9.98, 4.8, 9.11], [-2.61, 9.78, 9.11], [-4.61, 2.19, 9.75], [-2.94, 7.17, 9.75], [-1.17, 6.12, 10.26], [-1.35, 1.14, 10.26], [-3.74, 3.84, 10.64], [-3.81, 8.82, 10.64], [-0.59, 7.86, 11.14], [-1.93, 2.87, 11.14], [-4.99, 5.19, 11.69], [-2.56, 0.21, 11.69], [-2.47, 5.25, 11.86], [-0.05, 0.27, 11.86], [-3.18, 7.89, 12.44], [-4.37, 2.9, 12.44], [-1.23, 3.84, 12.9], [-1.29, 8.82, 12.9], [-3.81, 6.13, 13.27], [-3.75, 1.15, 13.27], [-1.86, 2.08, 13.73], [-0.66, 7.07, 13.73], [-2.53, 4.75, 14.33], [-5.02, 9.73, 14.33], [-0.01, 4.75, 14.45], [-2.51, 9.73, 14.45], [-4.37, 2.08, 15.05], [-3.18, 7.07, 15.05], [-1.29, 6.13, 15.51], [-1.23, 1.15, 15.51], [-3.75, 3.84, 15.87], [-3.81, 8.82, 15.87], [-0.66, 7.89, 16.34], [-1.86, 2.9, 16.34], [-5.02, 5.22, 16.93], [-2.53, 0.23, 16.93], [-2.51, 5.22, 17.06], [-0.01, 0.23, 17.06], [-3.18, 7.89, 17.65], [-4.37, 2.9, 17.65], [-1.23, 3.84, 18.11], [-1.29, 8.82, 18.11], [-3.81, 6.13, 18.48], [-3.75, 1.15, 18.48], [-1.86, 2.08, 18.94], [-0.66, 7.07, 18.94], [-2.56, 4.72, 19.53], [-4.99, 9.71, 19.51], [-0.04, 4.77, 19.69], [-2.47, 9.76, 19.69], [-4.44, 2.11, 20.25], [-3.12, 7.08, 20.24], [-1.3, 6.12, 20.75], [-1.22, 1.14, 20.75], [-3.85, 3.85, 21.13], [-3.7, 8.82, 21.1], [-0.45, 7.78, 21.63], [-2.07, 2.8, 21.65], [-5.09, 5.19, 22.27], [-2.45, 0.17, 22.27], [-2.58, 5.19, 22.14], [-10.01, 0.2, 22.13], [-2.93, 7.86, 22.92], [-4.64, 2.89, 22.96], [-1.52, 3.75, 23.44], [-1.0, 8.72, 23.4], [-3.76, 6.2, 23.64], [-3.82, 1.18, 23.55], [-2.23, 2.11, 24.32], [-0.34, 7.11, 24.31], [-2.65, 4.91, 24.62], [-5.0, 0.02, 24.57], [-7.45, 4.96, 6.78], [-5.14, 9.94, 6.78], [-7.86, 7.79, 7.04], [-9.77, 2.81, 7.05], [-6.29, 3.78, 7.81], [-6.31, 8.76, 7.81], [-8.52, 6.2, 7.98], [-9.11, 1.21, 7.98], [-7.18, 2.09, 8.39], [-5.41, 7.07, 8.39], [-7.48, 4.78, 9.29], [-0.08, 9.77, 9.29], [-4.94, 4.8, 9.11], [-7.64, 9.78, 9.11], [-9.65, 2.19, 9.75], [-7.98, 7.17, 9.75], [-6.2, 6.12, 10.26], [-6.39, 1.14, 10.26], [-8.78, 3.84, 10.64], [-8.85, 8.82, 10.64], [-5.63, 7.86, 11.14], [-6.97, 2.87, 11.14], [-10.03, 5.19, 11.69], [-7.6, 0.21, 11.69], [-7.5, 5.25, 11.86], [-5.09, 0.27, 11.86], [-8.22, 7.89, 12.44], [-9.41, 2.9, 12.44], [-6.27, 3.84, 12.9], [-6.33, 8.82, 12.9], [-8.84, 6.13, 13.27], [-8.79, 1.15, 13.27], [-6.89, 2.08, 13.73], [-5.7, 7.07, 13.73], [-7.57, 4.75, 14.33], [-10.06, 9.73, 14.33], [-5.05, 4.75, 14.45], [-7.54, 9.73, 14.45], [-9.41, 2.08, 15.05], [-8.22, 7.07, 15.05], [-6.33, 6.13, 15.51], [-6.27, 1.15, 15.51], [-8.79, 3.84, 15.87], [-8.84, 8.82, 15.87], [-5.7, 7.89, 16.34], [-6.89, 2.9, 16.34], [-10.06, 5.22, 16.93], [-7.57, 0.23, 16.93], [-7.54, 5.22, 17.06], [-5.05, 0.23, 17.06], [-8.22, 7.89, 17.65], [-9.41, 2.9, 17.65], [-6.27, 3.84, 18.11], [-6.33, 8.82, 18.11], [-8.84, 6.13, 18.48], [-8.79, 1.15, 18.48], [-6.89, 2.08, 18.94], [-5.7, 7.07, 18.94], [-7.61, 4.73, 19.52], [-10.03, 9.71, 19.53], [-5.08, 4.77, 19.69], [-7.51, 9.76, 19.7], [-9.48, 2.1, 20.24], [-8.16, 7.1, 20.25], [-6.33, 6.13, 20.74], [-6.26, 1.15, 20.73], [-8.9, 3.84, 21.11], [-8.74, 8.84, 21.13], [-5.52, 7.81, 21.59], [-7.09, 2.82, 21.59], [-0.08, 5.15, 22.28], [-7.49, 0.21, 22.28], [-7.63, 5.19, 22.09], [-4.98, 0.2, 22.07], [-7.99, 7.89, 22.99], [-9.66, 2.87, 22.93], [-6.55, 3.78, 23.35], [-6.05, 8.76, 23.36], [-8.82, 6.18, 23.58], [-8.81, 1.22, 23.64], [-7.16, 2.16, 24.26], [-5.45, 7.11, 24.24], [-7.6, 5.03, 24.6], [-9.98, 9.93, 24.62], [-6.5, 0.67, 44.72], [-3.99, 3.15, 45.06], [-3.98, 3.15, 42.72], [-3.97, 5.49, 42.71], [-4.01, 0.82, 42.71], [-6.32, 3.15, 42.7], [-1.65, 3.14, 42.71], [-3.98, 3.15, 40.38], [-6.5, 5.65, 40.28], [-6.5, 0.66, 40.21], [-9.02, 3.15, 40.14], [-9.02, 3.15, 37.8], [-3.94, 0.51, 37.79], [-4.02, 5.81, 37.79], [-1.28, 3.19, 37.79], [-6.68, 3.1, 37.8], [-9.02, 3.15, 35.47], [-6.5, 0.66, 35.45], [-6.5, 5.65, 35.45], [-3.98, 3.15, 35.43], [-3.98, 3.15, 33.11], [-3.94, 5.49, 33.1], [-4.02, 0.82, 33.1], [-6.32, 3.19, 33.1], [-1.65, 3.1, 33.11], [-4.02, 3.13, 30.76], [-6.56, 5.62, 30.58], [-6.52, 0.68, 30.59], [-8.95, 3.23, 30.54], [-9.21, 3.17, 28.25], [-4.24, 0.29, 28.11], [-3.52, 5.66, 28.42], [-1.43, 3.14, 28.6], [-6.88, 3.12, 28.03], [-9.67, 3.1, 25.9], [-5.48, 4.97, 26.27], [-1.46, 5.66, 44.72], [-9.03, 8.13, 45.06], [-9.02, 8.14, 42.72], [-9.0, 0.51, 42.71], [-9.05, 5.8, 42.71], [-1.29, 8.13, 42.7], [-6.68, 8.13, 42.71], [-9.02, 8.14, 40.38], [-1.46, 0.66, 40.28], [-1.46, 5.65, 40.21], [-3.99, 8.14, 40.14], [-3.98, 8.14, 37.8], [-8.97, 5.49, 37.79], [-9.06, 0.82, 37.79], [-6.32, 8.18, 37.79], [-1.65, 8.09, 37.8], [-3.98, 8.14, 35.47], [-1.47, 5.65, 35.45], [-1.47, 0.66, 35.45], [-9.02, 8.14, 35.43], [-9.02, 8.14, 33.11], [-8.97, 0.51, 33.1], [-9.06, 5.81, 33.1], [-1.28, 8.18, 33.1], [-6.68, 8.09, 33.11], [-8.98, 8.13, 30.76], [-1.49, 0.72, 30.86], [-1.35, 5.66, 30.78], [-4.33, 8.07, 30.46], [-3.81, 7.96, 28.2], [-9.21, 5.49, 28.16], [-9.12, 0.82, 28.36], [-6.06, 7.55, 27.63], [-1.58, 8.27, 28.78], [-3.01, 7.83, 25.96], [-1.55, 0.73, 26.59]], "relaxed_positions_A": [[-2.42, 4.96, 6.78], [-0.1, 9.94, 6.78], [-2.82, 7.79, 7.04], [-4.73, 2.81, 7.05], [-1.25, 3.78, 7.81], [-1.27, 8.76, 7.81], [-3.48, 6.2, 7.98], [-4.07, 1.21, 7.98], [-2.14, 2.09, 8.39], [-0.37, 7.07, 8.39], [-2.44, 4.78, 9.29], [-5.11, 9.77, 9.29], [-9.98, 4.8, 9.11], [-2.61, 9.78, 9.11], [-4.61, 2.19, 9.75], [-2.94, 7.17, 9.75], [-1.17, 6.12, 10.26], [-1.35, 1.14, 10.26], [-3.74, 3.84, 10.64], [-3.81, 8.82, 10.64], [-0.59, 7.86, 11.14], [-1.93, 2.87, 11.14], [-4.99, 5.19, 11.69], [-2.56, 0.21, 11.69], [-2.47, 5.25, 11.86], [-0.05, 0.27, 11.86], [-3.18, 7.89, 12.44], [-4.37, 2.9, 12.44], [-1.23, 3.84, 12.9], [-1.29, 8.82, 12.9], [-3.81, 6.13, 13.27], [-3.75, 1.15, 13.27], [-1.86, 2.08, 13.73], [-0.66, 7.07, 13.73], [-2.53, 4.75, 14.33], [-5.02, 9.73, 14.33], [-0.01, 4.75, 14.45], [-2.51, 9.73, 14.45], [-4.37, 2.08, 15.05], [-3.18, 7.07, 15.05], [-1.29, 6.13, 15.51], [-1.23, 1.15, 15.51], [-3.75, 3.84, 15.87], [-3.81, 8.82, 15.87], [-0.66, 7.89, 16.34], [-1.86, 2.9, 16.34], [-5.02, 5.22, 16.93], [-2.53, 0.23, 16.93], [-2.51, 5.22, 17.06], [-0.01, 0.23, 17.06], [-3.18, 7.89, 17.65], [-4.37, 2.9, 17.65], [-1.23, 3.84, 18.11], [-1.29, 8.82, 18.11], [-3.81, 6.13, 18.48], [-3.75, 1.15, 18.48], [-1.86, 2.08, 18.94], [-0.66, 7.07, 18.94], [-2.57, 4.72, 19.53], [-4.98, 9.7, 19.51], [-0.05, 4.77, 19.69], [-2.47, 9.75, 19.69], [-4.43, 2.11, 20.25], [-3.12, 7.08, 20.24], [-1.3, 6.12, 20.75], [-1.22, 1.14, 20.75], [-3.85, 3.86, 21.12], [-3.7, 8.82, 21.09], [-0.45, 7.79, 21.62], [-2.06, 2.8, 21.64], [-5.1, 5.19, 22.25], [-2.45, 0.18, 22.25], [-2.58, 5.2, 22.14], [-10.0, 0.21, 22.14], [-2.93, 7.87, 22.93], [-4.63, 2.9, 22.96], [-1.53, 3.75, 23.44], [-0.99, 8.73, 23.39], [-3.76, 6.2, 23.63], [-3.81, 1.18, 23.54], [-2.2, 2.1, 24.3], [-0.36, 7.1, 24.28], [-2.69, 4.89, 24.62], [-4.96, 0.0, 24.57], [-7.45, 4.96, 6.78], [-5.14, 9.94, 6.78], [-7.86, 7.79, 7.04], [-9.77, 2.81, 7.05], [-6.29, 3.78, 7.81], [-6.31, 8.76, 7.81], [-8.52, 6.2, 7.98], [-9.11, 1.21, 7.98], [-7.18, 2.09, 8.39], [-5.41, 7.07, 8.39], [-7.48, 4.78, 9.29], [-0.08, 9.77, 9.29], [-4.94, 4.8, 9.11], [-7.64, 9.78, 9.11], [-9.65, 2.19, 9.75], [-7.98, 7.17, 9.75], [-6.2, 6.12, 10.26], [-6.39, 1.14, 10.26], [-8.78, 3.84, 10.64], [-8.85, 8.82, 10.64], [-5.63, 7.86, 11.14], [-6.97, 2.87, 11.14], [-10.03, 5.19, 11.69], [-7.6, 0.21, 11.69], [-7.5, 5.25, 11.86], [-5.09, 0.27, 11.86], [-8.22, 7.89, 12.44], [-9.41, 2.9, 12.44], [-6.27, 3.84, 12.9], [-6.33, 8.82, 12.9], [-8.84, 6.13, 13.27], [-8.79, 1.15, 13.27], [-6.89, 2.08, 13.73], [-5.7, 7.07, 13.73], [-7.57, 4.75, 14.33], [-10.06, 9.73, 14.33], [-5.05, 4.75, 14.45], [-7.54, 9.73, 14.45], [-9.41, 2.08, 15.05], [-8.22, 7.07, 15.05], [-6.33, 6.13, 15.51], [-6.27, 1.15, 15.51], [-8.79, 3.84, 15.87], [-8.84, 8.82, 15.87], [-5.7, 7.89, 16.34], [-6.89, 2.9, 16.34], [-10.06, 5.22, 16.93], [-7.57, 0.23, 16.93], [-7.54, 5.22, 17.06], [-5.05, 0.23, 17.06], [-8.22, 7.89, 17.65], [-9.41, 2.9, 17.65], [-6.27, 3.84, 18.11], [-6.33, 8.82, 18.11], [-8.84, 6.13, 18.48], [-8.79, 1.15, 18.48], [-6.89, 2.08, 18.94], [-5.7, 7.07, 18.94], [-7.61, 4.72, 19.52], [-10.02, 9.7, 19.53], [-5.08, 4.77, 19.69], [-7.51, 9.76, 19.69], [-9.47, 2.1, 20.24], [-8.16, 7.09, 20.25], [-6.33, 6.13, 20.74], [-6.26, 1.15, 20.73], [-8.9, 3.84, 21.11], [-8.74, 8.85, 21.12], [-5.52, 7.81, 21.59], [-7.08, 2.83, 21.58], [-0.08, 5.16, 22.26], [-7.49, 0.22, 22.26], [-7.63, 5.2, 22.1], [-4.97, 0.2, 22.08], [-8.0, 7.91, 22.99], [-9.66, 2.87, 22.94], [-6.55, 3.78, 23.35], [-6.05, 8.76, 23.37], [-8.83, 6.19, 23.57], [-8.81, 1.22, 23.63], [-7.15, 2.15, 24.24], [-5.47, 7.1, 24.21], [-7.63, 5.02, 24.59], [-9.96, 9.93, 24.63], [-6.49, 0.65, 44.62], [-3.99, 3.12, 44.96], [-3.98, 3.13, 42.63], [-3.96, 5.47, 42.61], [-4.0, 0.79, 42.61], [-6.31, 3.13, 42.61], [-1.64, 3.12, 42.62], [-3.97, 3.13, 40.28], [-6.49, 5.62, 40.18], [-6.49, 0.64, 40.11], [-9.02, 3.13, 40.04], [-9.01, 3.13, 37.7], [-3.93, 0.48, 37.7], [-4.02, 5.78, 37.7], [-1.27, 3.17, 37.7], [-6.67, 3.08, 37.7], [-9.01, 3.13, 35.38], [-6.5, 0.64, 35.35], [-6.49, 5.62, 35.36], [-3.98, 3.13, 35.33], [-3.97, 3.13, 33.01], [-3.93, 5.47, 33.01], [-4.02, 0.8, 33.01], [-6.31, 3.17, 33.01], [-1.64, 3.08, 33.01], [-4.03, 3.09, 30.68], [-6.57, 5.6, 30.55], [-6.5, 0.7, 30.56], [-8.87, 3.21, 30.56], [-9.16, 3.14, 28.27], [-4.28, 0.28, 28.12], [-3.6, 5.66, 28.48], [-1.38, 3.14, 28.62], [-6.83, 3.09, 28.05], [-9.61, 3.06, 25.94], [-5.54, 5.05, 26.27], [-1.45, 5.63, 44.62], [-9.02, 8.11, 44.96], [-9.01, 8.11, 42.63], [-9.0, 0.48, 42.61], [-9.04, 5.78, 42.61], [-1.28, 8.11, 42.61], [-6.68, 8.1, 42.62], [-9.01, 8.11, 40.28], [-1.46, 0.64, 40.18], [-1.46, 5.62, 40.11], [-3.98, 8.11, 40.04], [-3.97, 8.11, 37.7], [-8.97, 5.47, 37.7], [-9.05, 0.8, 37.7], [-6.31, 8.15, 37.7], [-1.64, 8.06, 37.7], [-3.97, 8.11, 35.38], [-1.46, 5.63, 35.35], [-1.46, 0.64, 35.36], [-9.01, 8.12, 35.33], [-9.01, 8.11, 33.01], [-8.97, 0.48, 33.01], [-9.05, 5.78, 33.01], [-1.27, 8.15, 33.01], [-6.67, 8.06, 33.01], [-8.95, 8.11, 30.68], [-1.46, 0.73, 30.81], [-1.32, 5.63, 30.71], [-4.47, 8.08, 30.47], [-3.88, 7.95, 28.24], [-9.15, 5.46, 28.19], [-9.09, 0.8, 28.39], [-6.13, 7.57, 27.66], [-1.66, 8.26, 28.85], [-3.06, 7.8, 26.01], [-1.52, 0.71, 26.61]], "largest_force_eV_per_A": 0.049}, "notes_on_the_results": {"warnings": ["HfO₂'s bare levels, and so the dipole, are those of its partly filled plane, and may be far from a real surface's. So may the line-up, where the crystals hardly bond.", "Tl₂PtCl₆'s bare levels, and so the dipole, are those of its partly filled plane, and may be far from a real surface's. So may the line-up, where the crystals hardly bond."]}, "run_times": ["structure search with the learned potential PET-MAD and D3 (240 atoms): 1,167 s on 16 vCPUs (AMD EPYC).", "r²SCAN+rVV10 potentials and edges of a bulk crystal in our DFT code, 2 runs (9 to 24 atoms): 7 to 12 s each on 16 vCPUs (AMD EPYC, Intel Xeon).", "HSE06 band edges of a bulk crystal in our DFT code (24 atoms): 25 s on 60 vCPUs (AMD EPYC).", "HSE06 band edges of a bulk crystal in our DFT code (9 atoms): 12 s on 16 vCPUs (AMD EPYC).", "r²SCAN+rVV10 relaxation of a slab in our DFT code, 3 runs (72 to 240 atoms): 200 to 1,003 s each on 16 vCPUs (AMD EPYC, Intel Xeon).", "r²SCAN+rVV10 single point of a slab in our DFT code, 3 runs (72 to 240 atoms): 31 to 351 s each on 16 vCPUs (AMD EPYC)."]}